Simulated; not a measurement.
{"formula": "CmRhIr", "space_group": "Imma", "property": "plasma frequency and Fermi velocity", "method": {"name": "r²SCAN", "program": "The DFT code and BoltzTraP2 26.3.1", "known_error": "In our tests on 28 metals, its plasma frequencies missed the measured ones by 13% in the median and were mostly too high, most of all in the magnets Fe and FeSn, at 1.7 and 2.6 times the measured."}, "notes": ["BoltzTraP2 interpolated the bands from 729 irreducible k-points. The sums over the Fermi surface are at 300 K, without spin–orbit coupling. The plasma frequency is Drude's, unscreened. All electrons are taken to have one mean free path λ, which isn't calculated. Correlations that make electrons heavier are left out.", "In reality an actinide's 5f bands are much changed by spin–orbit coupling and by correlation, which are left out, so these figures are only a rough guide wherever those bands reach the Fermi level.", "These are the figures of the magnetic order that is given, and can change much with that order.", "The remaining notes are on the crystal's structure and ground state.", "Nearly all the compounds of Cm from which the hull is built are copies of like elements' compounds, so a missing competing phase is likelier than usual.", "r²SCAN can choose the wrong magnetic order in a metal."], "structure": {"cell": {"a": 5.345, "b": 5.341, "c": 7.59}, "sites": [["Cm", "4e", 0, 0.25, 0.624], ["Rh", "4a", 0, 0, 0], ["Ir", "4c", 0.25, 0.25, 0.25]], "relaxed_in": "r²SCAN", "starting_structure": "a guess, made by putting other elements into another crystal's structure, with its cell estimated from like compounds, by learned potentials and a fit to DFT's volumes"}, "values": {"plasma_frequency_eV": 3.16, "rms_fermi_velocity_1e5_m_per_s": 3.82, "resistivity_times_mean_free_path_1e-16_ohm_m2": 20.7, "lowest_plasma_frequency_eV": 3.09, "highest_plasma_frequency_eV": 3.27, "resistivity_times_mean_free_path_along_best_axis_1e-16_ohm_m2": 19.6, "resistivity_times_mean_free_path_along_worst_axis_1e-16_ohm_m2": 21.6, "spin_polarisation_of_current_percent": -32}, "ground_state": {"method": "r²SCAN", "program": "dft", "energy_above_hull_meV_per_atom": 0, "magnetic_order": "ferromagnetic"}, "notes_on_the_results": {"notes": ["The plasma frequency is 3.27 eV along a, 3.11 along c and 3.09 along b, with a root mean square of 3.16.", "The resistivity times λ is 19.6 × 10⁻¹⁶ Ω m² along a, 21.1 along c and 21.6 along b, with a harmonic mean of 20.7.", "The mean plasma frequency is 1.83 eV for the majority spin and 2.57 eV for the minority spin, which add in squares. In these sums the two spins have 0.26 and 0.21 states per eV and atom, with root-mean-square velocities of 2.97 and 4.68 × 10⁵ m/s. With one relaxation time, the current's spin polarisation is 32%, in favour of the minority spin."]}, "run_times": {"this_property": ["r²SCAN single point with band energies, 6 runs (6 atoms, 10×10×10 k-mesh, spin-polarised): from 22 s (bands at 280 k-points) to 71 s (bands at 320 k-points) on 16 vCPUs, summing to 4.7 min.", "BoltzTraP2, band interpolation and Boltzmann transport, 3 runs (6 atoms): from 6 s (11 bands, 125 irreducible k-points) to 11 s (12 bands, 729 irreducible k-points) on 4 vCPUs (AMD EPYC), summing to 24 s.", "Together these used 77 vCPU-minutes."]}}